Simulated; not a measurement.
{"formula": "SrNbH5", "space_group": "Pnnm", "property": "orbital make-up of the electronic states", "method": {"name": "r²SCAN, with Löwdin's projections of the states", "program": "our DFT code", "known_error": "In our tests on 61 crystals, our DFT code and VASP agreed within 0.05 eV on a centre and 1 point on a share nine times in ten, but another choice of orbitals often changes a share by 10 to 60% of itself, and typically moves a centre by 0.1 eV, or by 0.3 for an early metal's d and 0.7 for a metal's p."}, "notes": ["Our DFT code projects the states on free atoms' orbitals, made orthogonal by Löwdin's method, and our own script averages over energy, so counts and shares are approximate.", "A shell's centre is the mean energy of the middle 80% of its filled states, over all its element's atoms, and its marks are the means around their 10% and 90% points. Its count includes its share of the bonds, so a formally empty shell has one too.", "Energies are from the valence-band top, and states are counted down to −12 eV, or −17 for Nb 4d. A shell may have gaps between its marks, so its centre is a mean and needn't be a level. Weight in a distant band can pull a mark far out, and the centre too.", "The shares of the highest filled and the lowest empty state are means over any states that are degenerate with them. Those within 0.3 eV can differ, since a flatter band nearby can outweigh that state.", "The rest of the states lies in shells that aren't named, such as most elements' outer s, or in no orbital, as between the atoms. Most metals' empty p shells aren't projected on, so their neighbours' counts and shares take in part of that weight.", "The empty d shell of Sr is projected on for the shares, and not for the counts.", "The d shell of Sr is wide enough to take in part of the neighbours' states, so its weight in the filled states can be too high.", "The remaining notes are on the crystal's structure and ground state.", "The crystal's relaxation began in space group Pmn2_1 with 28 atoms in the primitive cell, and ended within 0.03 Å of the higher symmetry of space group Pnnm."], "caution": "The crystal's structure or ground state is in some doubt; see the notes after the results.", "structure": {"cell": {"a": 4.739, "b": 12.401, "c": 5.301}, "sites": [["Sr", "4g", 0.2425, 0.1515, 0], ["Nb", "4g", 0.2385, 0.4453, 0], ["H", "4e", 0, 0, 0.2493], ["H", "4f", 0, 0.5, 0.2736], ["H", "4g", 0.1648, 0.6021, 0], ["H", "8h", 0.241, 0.8285, 0.2686]], "relaxed_in": "r²SCAN", "starting_structure": "a guess, made by putting other elements into another crystal's structure, and relaxing or resizing it with learned potentials"}, "values": {"filled_shells": {"Nb 4d": {"electrons_per_atom": 4.4, "centre_eV": -3.38, "lower_mark_eV": -5.9, "upper_mark_eV": -0.3}, "H 1s": {"electrons_per_atom": 1.3, "centre_eV": -4.92, "lower_mark_eV": -6.8, "upper_mark_eV": -3.8}}, "shares_within_0.3_eV_of_the_valence_band_top_percent": {"Nb 4d": 82, "Sr 4d": 12, "H 1s": 4, "the rest": 2}, "shares_within_0.3_eV_of_the_conduction_band_bottom_percent": {"Nb 4d": 72, "Sr 4d": 19, "H 1s": 4, "the rest": 5}, "shares_of_the_highest_filled_state_percent": {"Nb 4d": 77, "Sr 4d": 17, "H 1s": 5, "the rest": 2}, "shares_of_the_lowest_empty_state_percent": {"Nb 4d": 73, "Sr 4d": 21, "the rest": 6}}, "ground_state": {"method": "r²SCAN", "program": "our DFT code", "energy_above_hull_meV_per_atom": 0, "magnetic_order": "none"}, "notes_on_the_results": {"notes": ["The remaining notes are on the crystal's structure and ground state.", "In r²SCAN, a gap as narrow as this crystal's is often half the real one, or less."]}, "run_times": {"this_property": ["Our DFT code, r²SCAN single point with density of states, 2 runs (28 atoms, 108 k-points, 660-point k-mesh for the density of states): 62 to 68 s each on 16 vCPUs (Intel Xeon).", "Of these, the runs added for the analysis of the shells (methods run: r²SCAN) used 18 vCPU-minutes.", "Of these, the runs added for the analysis of the band edges (methods run: r²SCAN) used 17 vCPU-minutes.", "A calculation may also rest on runs that weren't added for it."]}}